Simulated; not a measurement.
{"formula": "Sr3Ir4Al4", "space_group": "I-43m", "property": "plasma frequency and Fermi velocity", "method": {"name": "r²SCAN", "program": "The DFT code and BoltzTraP2 26.3.1", "known_error": "In our tests on 28 metals, its plasma frequencies missed the measured ones by 13% in the median and were mostly too high, most of all in the magnets Fe and FeSn, at 1.7 and 2.6 times the measured."}, "notes": ["BoltzTraP2 interpolated the bands from 560 irreducible k-points. The sums over the Fermi surface are at 300 K, without spin–orbit coupling. The plasma frequency is Drude's, unscreened. All electrons are taken to have one mean free path λ, which isn't calculated. Correlations that make electrons heavier are left out."], "values": {"plasma_frequency_eV": 2.52, "rms_fermi_velocity_1e5_m_per_s": 3.3, "resistivity_times_mean_free_path_1e-16_ohm_m2": 27.7}, "structure": {"cell": {"a": 7.755}, "sites": [["Sr", "6b", 0, 0.5, 0.5], ["Ir", "8c", 0.1314, 0.1314, 0.1314], ["Al", "8c", 0.3131, 0.3131, 0.3131]], "relaxed_in": "r²SCAN", "starting_structure": "a guess, made by putting other elements into another crystal's structure, and relaxing or resizing it with learned potentials"}, "ground_state": {"method": "r²SCAN", "program": "dft", "energy_above_hull_meV_per_atom": 79, "magnetic_order": "none"}, "notes_on_the_results": {"notes": ["On their own k-mesh, these sums have 0.47 states per eV and atom at the Fermi level."]}, "run_times": {"this_property": ["r²SCAN single point with band energies, 2 runs (11 atoms, 6×6×6 k-mesh): 19 s (bands at 20 k-points) and 25 s (bands at 47 k-points) on 4 vCPUs (AMD EPYC).", "r²SCAN single point with band energies, 7 runs (11 atoms, 6×6×6 k-mesh): from 15 s (bands at 104 k-points) to 33 s (bands at 320 k-points) on 16 vCPUs (AMD EPYC), summing to 2.9 min.", "BoltzTraP2, band interpolation and Boltzmann transport, 5 runs (11 atoms, 5 bands): from 3 s (20 irreducible k-points) to 12 s (560 irreducible k-points) on 4 vCPUs (AMD EPYC), summing to 28 s.", "Together these used 51 vCPU-minutes."]}}